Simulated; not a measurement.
{"material": "Pm-3m MgPd(111) on P-31m InSiTe₃(0001)", "family": "metals on semiconductors and insulators", "design": {"substrate": "InSiTe3", "film": "MgPd", "fit": 1}, "method": "One abrupt interface between two stoichiometric slabs in vacuum, at 0 K, with the film strained to the substrate. Indices are on the axes of each space group's standard setting. Each crystal was relaxed beforehand in r²SCAN+rVV10 in VASP. The learned potential PET-MAD ranked its faces and endings, and with D3 chose the arrangement, and but for magnetic metals and some other magnets set the film's thinning and inner displacements and each slab's far face, which DFT holds as they are. r²SCAN+rVV10 in our DFT code (PAW, 480 eV, dipole correction) relaxed up to 6 Å on each side of the interface, and the same atoms of each slab alone, for up to three pairs of endings. The values are those of the pair with the highest work of separation less the cost of its two cuts, which is the potential's less what the bare slabs gain in DFT. Band edges are those of the unstrained bulk crystals in HSE06, plus any spin–orbit shift from r²SCAN in VASP, lined up by the atoms' potentials in each slab's middle, and followed to the interface along any field there.", "check_against_measurements": {"summary": "The barriers were compared with published measurements on 249 pairs, whatever face was measured and with a pair's two barriers related by its measured gap, and were 0.45 eV off for electrons and 0.53 for holes (root mean square), with the largest misses on wide gaps. Their differences between two substrates under one metal beat predicting none, though for electrons only narrowly without the gaps of over 5 eV, but those between two metals on one substrate didn't: they were 0.44 eV off against 0.38, though 70% of those measured at 0.2 eV or more had the right sign. The works were compared with those of 62 pairs, mostly from liquid drops on ceramics or glass and then raised by 28% (the median by which the solid metals' calculated surface energies exceed their liquids' measured surface tensions), and were 0.76 J/m² too high on average, most of all on nitrides, SiC and diamond, and their differences were worse than predicting none (1.04 against 0.54 J/m²). The dipole is unchecked. Where two metals' barriers were calculated to differ by 0.65 eV or more, the measured difference was typically a third of that, so a ranking of metals is the calculation's, and may not hold in real contacts. The 25 electron barriers that were calculated at 0.6 eV or less, with 1.5 eV or more for holes, were 0.5 eV too low on average. About a fifth of the library was added after this comparison: most of its magnets, ordered alloys and semimetals, every crystal of over 24 atoms, and those with Pr, Nd or a noble gas. Eleven electron barriers with those metals, seven of them Cr's, were then 0.77 eV off, or 0.43 without Cr on BN, which was 2.2 eV too low. Three more were stopped unfinished.", "properties": {"electron barrier": {"bar": "missed, with an error in a change of substrate of 0.63 eV, against a bar of 0.40 and 1.31 for predicting no change", "least_change_taken_as_resolved": "0.65 eV"}, "hole barrier": {"bar": "missed, with an error in a change of substrate of 0.80 eV, against a bar of 0.40 and 1.71 for predicting no change", "least_change_taken_as_resolved": "0.8 eV"}}, "failed": {"a barrier's change between two metals on one substrate": "an error of 0.44 eV, against a bar of 0.40 and 0.38 for predicting no change", "work of separation": "an error in a change of 1.04 J/m², against a bar of 0.45 and 0.54 for predicting no change"}}, "known_limit": "Against measurements of liquid metals on crystals with a gap, this method's works of separation did worse than predicting no change. They are those of ideal, clean faces, and can be many times the measured ones, above all on diamond, SiC and nitrides.", "warnings": ["Nothing tests how far the two crystals would react in time, or whether this interface could be grown. Other faces, endings or oxygen contents can give very different values."], "caution": "Some of these results are doubtful; see the notes after them.", "substrate": {"formula": "InSiTe3", "space_group": "P-31m", "lattice_lengths_A": [7.08, 7.08, 7.206], "face": "(0001)", "cells_in_the_ending": 1, "outer_planes_before_relaxing": "Te₃, Si at 0.7 Å, In₂ at 1.9 Å", "on_the_relaxed_bare_face": "each element's outermost atom lies at a depth of 0.0 Å for Te, 0.7 Å for Si and 1.9 Å for In", "hse06_gap_eV": 0.87, "r2scan_rvv10_gap_without_spin_orbit_coupling_eV": 0.67, "spin_orbit_coupling_included": true, "bare_ionisation_energy_eV": 5.44, "bare_electron_affinity_eV": 4.57}, "film": {"formula": "MgPd", "space_group": "Pm-3m", "lattice_lengths_A": [3.142, 3.142, 3.142], "face": "(111)", "cells_in_the_ending": 1, "outer_planes_before_relaxing": "Pd, Mg at 0.9 Å, Pd at 1.8 Å, Mg at 2.7 Å", "on_the_relaxed_bare_face": "each element's outermost atom lies at a depth of 0.0 Å for Pd and 0.5 Å for Mg", "note": "The lattice lengths are the unstrained crystal's, and the bare levels the strained film's.", "bare_work_function_eV": 4.38}, "fit": "7 cells of MgPd(111) on 3 of InSiTe₃(0001), with [12-3] along [1-100], in 130.2 Å² and 218 atoms; the film is strained by +4.3% and +4.3% in the plane and −2.1% along its normal", "values": {"electron_barrier_eV": 0.11, "hole_barrier_eV": 0.76, "work_of_separation_J_per_m2": 1.29, "shortest_distance_across_A": 2.39, "interface_dipole_eV": -0.3}, "standard_errors": {"electron_barrier_eV": 0.2, "hole_barrier_eV": 0.2, "interface_dipole_eV": 0.2}, "definitions": {"electron_barrier_eV": "The substrate's conduction edge less the Fermi level.", "hole_barrier_eV": "The Fermi level less the substrate's valence edge.", "work_of_separation_J_per_m2": "The energy to part the interface into two relaxed slabs, with the film still strained.", "shortest_distance_across_A": "The shortest distance between an atom of the substrate and one of the film.", "interface_dipole_eV": "How far joining raises the film's levels against the substrate's, from where a common vacuum level puts them.", "standard_errors": "Rough allowances for tied endings, a field in a slab, charge in r²SCAN's bands or a semimetal's gap on the k-mesh. They aren't statistical, and leave out the method's own error."}, "search": ["the learned potential PET-MAD, with D3's dispersion, relaxed 32 placings of 2 pairs of endings, and has a work of separation of 1.44 J/m² for this one", "InSiTe₃ ends, before relaxing and in one cell of its face, in Te₃, Si at 0.7 Å, In₂ at 1.9 Å", "MgPd ends, before relaxing and in one cell of its face, in Pd, Mg at 0.9 Å, Pd at 1.8 Å, Mg at 2.7 Å"], "other_endings": ["in the same DFT with MgPd ending in Mg, Pd at 0.9 Å, Mg at 1.8 Å, Pd at 2.7 Å, which ranks 0.40 J/m² behind: electron barrier 0.16 eV, hole barrier 0.71 eV, dipole −1.33 eV and work of separation 0.88 J/m², with a bare work function of 3.40 eV for MgPd and Mg–Te nearest across (its joined cell's furthest atom, of In, moved 0.65 Å; less sure, for charge in r²SCAN's own bands)"], "bonding": "shortest distance across 2.39 Å (Pd–Si, the film's atom first); contacts within 1.17 times their covalent radii and 0.7 Å of both atoms' shortest: Pd–Si 2.3 per nm² at 2.39–2.40 Å, Pd–Te 16.1 per nm² at 2.57–2.90 Å, Mg–Te 6.9 per nm² at 2.90–3.18 Å", "structure": {"cell_A": [[0.0, 12.263, 0.0], [-10.62, -6.131, 0.0], [0.0, 0.0, 51.84]], "symbols": "Te Te Te Si In In Si Te Te Te Te Te Te Si In In Si Te Te Te Te Te Te Si In In Si Te Te Te Te Te Te Si In In Si Te Te Te Te Te Te Si In In Si Te Te Te Te Te Te Si In In Si Te Te Te Te Te Te Si In In Si Te Te Te Te Te Te Si In In Si Te Te Te Te Te Te Si In In Si Te Te Te Te Te Te Si In In Si Te Te Te Te Te Te Si In In Si Te Te Te Te Te Te Si In In Si Te Te Te Mg Pd Mg Pd Mg Pd Mg Pd Mg Pd Mg Pd Mg Pd Mg Pd Mg Pd Mg Pd Mg Pd Mg Pd Mg Pd Mg Pd Mg Pd Mg Pd Mg Pd Mg Pd Mg Pd Mg Pd Mg Pd Mg Pd Mg Pd Mg Pd Mg Pd Mg Pd Mg Pd Mg Pd Mg Pd Mg Pd Mg Pd Mg Pd Mg Pd Mg Pd Mg Pd Mg Pd Mg Pd Mg Pd Mg Pd Mg Pd Mg Pd Mg Pd Mg Pd Mg Pd Mg Pd Mg Pd Mg Pd Mg Pd Mg Pd", "substrate_atoms": 120, "positions_from_the_learned_potential_A": [[-9.42, 4.05, 6.69], [-5.88, 2.07, 6.69], [-5.94, 6.13, 6.69], [-7.08, -0.01, 7.43], [-7.08, 4.09, 8.58], [-3.54, 2.05, 8.58], [-7.08, 0.0, 9.73], [-8.28, 2.08, 10.47], [-4.74, 4.05, 10.47], [-8.22, 6.13, 10.47], [-9.42, 4.05, 13.88], [-5.88, 2.08, 13.88], [-5.94, 6.13, 13.88], [-7.08, 0.0, 14.63], [-7.08, 4.09, 15.78], [-3.54, 2.04, 15.78], [-7.08, 0.0, 16.94], [-8.28, 2.08, 17.68], [-4.74, 4.05, 17.68], [-8.22, 6.13, 17.68], [-9.42, 4.05, 21.09], [-5.88, 2.08, 21.09], [-5.94, 6.13, 21.09], [-7.08, 0.0, 21.83], [-7.08, 4.09, 22.99], [-3.54, 2.04, 22.99], [-7.08, 0.0, 24.14], [-8.28, 2.08, 24.88], [-4.74, 4.05, 24.88], [-8.22, 6.13, 24.88], [-9.38, 4.01, 28.22], [-6.0, 2.04, 28.2], [-5.65, 6.11, 28.15], [-7.22, 0.08, 29.22], [-7.02, 4.22, 29.92], [-3.51, 2.05, 29.71], [-7.22, 0.14, 31.58], [-8.04, 2.7, 32.64], [-4.54, 4.06, 31.74], [-8.11, 6.36, 31.9], [-2.34, 4.05, 6.69], [-9.42, -4.06, 6.69], [-9.48, -0.01, 6.69], [-0.0, 12.26, 7.43], [-10.62, -2.04, 8.58], [-7.08, -4.09, 8.58], [-10.62, 6.13, 9.73], [-1.2, 2.08, 10.47], [-8.28, -2.08, 10.47], [-1.14, 6.13, 10.47], [-2.34, 4.05, 13.88], [-9.42, -4.05, 13.88], [-9.48, -0.0, 13.88], [0.0, 0.0, 14.63], [-10.62, -2.04, 15.78], [-7.08, -4.09, 15.78], [0.0, 0.0, 16.94], [-1.2, 2.08, 17.68], [-8.28, -2.08, 17.68], [-1.14, 6.13, 17.68], [-2.34, 4.05, 21.09], [-9.42, -4.05, 21.09], [-9.48, -0.0, 21.09], [0.0, 0.0, 21.83], [-10.62, -2.04, 22.99], [-7.08, -4.09, 22.99], [0.0, 0.0, 24.14], [-1.2, 2.08, 24.88], [-8.28, -2.08, 24.88], [-1.14, 6.13, 24.88], [-2.26, 4.18, 28.19], [-9.53, -4.27, 28.14], [-9.49, -0.0, 28.22], [-10.59, 5.93, 29.22], [-10.48, -2.14, 29.92], [-7.05, 8.17, 29.6], [-0.01, 12.03, 31.57], [-1.24, 1.95, 31.74], [-8.08, -2.27, 31.88], [-0.64, 5.66, 32.64], [-5.88, -2.08, 6.69], [-2.34, 8.2, 6.69], [-2.4, -0.01, 6.69], [-3.54, 6.13, 7.43], [-3.54, 10.22, 8.58], [-10.62, 2.05, 8.58], [-3.54, 6.13, 9.73], [-4.74, 8.21, 10.47], [-1.2, 10.19, 10.47], [-4.68, -0.0, 10.47], [-5.88, -2.08, 13.88], [-2.34, 8.21, 13.88], [-2.4, -0.0, 13.88], [-3.54, 6.13, 14.63], [-3.54, 10.22, 15.78], [-10.62, 2.04, 15.78], [-3.54, 6.13, 16.94], [-4.74, 8.21, 17.68], [-1.2, 10.19, 17.68], [-4.68, -0.0, 17.68], [-5.88, -2.08, 21.09], [-2.34, 8.21, 21.09], [-2.4, -0.0, 21.09], [-3.54, 6.13, 21.83], [-3.54, 10.22, 22.99], [-10.62, 2.04, 22.99], [-3.54, 6.13, 24.14], [-4.74, 8.21, 24.88], [-1.2, 10.19, 24.88], [-4.68, -0.0, 24.88], [-5.97, -1.86, 28.13], [-2.27, 8.24, 28.21], [-2.28, -0.11, 28.19], [-3.34, 6.22, 29.22], [-3.65, -2.1, 29.9], [-10.59, 2.04, 30.27], [-3.27, 6.22, 31.57], [-4.93, 8.16, 31.89], [-1.77, 10.05, 32.63], [-4.71, 0.12, 31.73], [-9.03, -2.35, 45.15], [-0.94, 2.91, 44.18], [-0.43, 5.54, 43.47], [-9.03, -2.35, 42.52], [-0.94, 2.91, 41.61], [-0.44, 5.53, 40.76], [-9.03, -2.35, 39.88], [-0.94, 2.91, 38.99], [-0.44, 5.56, 38.1], [-9.04, -2.35, 37.25], [-0.95, 2.9, 36.43], [-0.43, 5.57, 35.44], [-9.07, -2.41, 34.6], [-1.04, 3.26, 33.95], [-1.44, 0.28, 45.15], [-3.97, -0.6, 44.18], [-3.47, 2.03, 43.47], [-1.45, 0.28, 42.52], [-3.97, -0.6, 41.61], [-3.47, 2.03, 40.76], [-1.45, 0.28, 39.88], [-3.98, -0.6, 38.99], [-3.47, 2.04, 38.1], [-1.43, 0.25, 37.2], [-3.98, -0.58, 36.43], [-3.48, 2.04, 35.48], [-1.3, 0.48, 34.5], [-3.65, -0.67, 33.94], [-7.51, 5.54, 45.15], [-10.04, 4.66, 44.18], [-9.53, -4.98, 43.47], [-7.51, 5.53, 42.52], [-10.04, 4.66, 41.61], [-9.54, -4.98, 40.76], [-7.52, 5.54, 39.88], [-10.04, 4.66, 38.99], [-9.54, -4.98, 38.11], [-7.51, 5.54, 37.25], [-10.03, 4.66, 36.31], [-9.48, -4.98, 35.49], [-7.44, 5.55, 34.6], [-9.93, 4.76, 33.57], [-4.48, 9.04, 45.15], [-7.01, 8.16, 44.18], [-6.5, -1.47, 43.47], [-4.48, 9.04, 42.52], [-7.01, 8.16, 41.61], [-6.5, -1.47, 40.76], [-4.48, 9.04, 39.88], [-7.01, 8.16, 38.99], [-6.51, -1.46, 38.11], [-4.48, 9.05, 37.25], [-7.01, 8.17, 36.38], [-6.55, -1.51, 35.49], [-4.54, 9.12, 34.6], [-7.02, 8.17, 33.78], [-10.54, 2.03, 45.15], [-2.46, 7.29, 44.18], [-1.95, 9.92, 43.47], [-10.55, 2.03, 42.52], [-2.46, 7.29, 41.61], [-1.95, 9.91, 40.76], [-10.55, 2.03, 39.88], [-2.46, 7.29, 38.99], [-1.94, 9.91, 38.1], [-10.55, 2.04, 37.15], [-2.47, 7.31, 36.31], [-1.94, 9.91, 35.43], [-10.56, 2.05, 34.45], [-2.6, 7.36, 33.57], [-5.99, 1.16, 45.15], [-8.52, 0.28, 44.18], [-8.02, 2.91, 43.47], [-6.0, 1.15, 42.52], [-8.53, 0.28, 41.61], [-8.02, 2.91, 40.76], [-6.0, 1.16, 39.88], [-8.53, 0.28, 38.99], [-8.04, 2.9, 38.1], [-6.04, 1.16, 37.2], [-8.54, 0.27, 36.32], [-8.05, 2.9, 35.44], [-5.92, 0.93, 34.49], [-8.53, 0.17, 33.58], [-2.96, 4.66, 45.15], [-5.49, 3.78, 44.18], [-4.98, 6.41, 43.47], [-2.96, 4.66, 42.52], [-5.49, 3.78, 41.61], [-4.99, 6.41, 40.76], [-2.96, 4.66, 39.88], [-5.49, 3.78, 38.99], [-4.98, 6.42, 38.11], [-2.95, 4.69, 37.19], [-5.49, 3.79, 36.43], [-5.01, 6.48, 35.49], [-3.22, 4.7, 34.49], [-5.75, 3.54, 33.95]], "relaxed_positions_A": [[-9.42, 4.05, 6.69], [-5.88, 2.07, 6.69], [-5.94, 6.13, 6.69], [-7.08, -0.01, 7.43], [-7.08, 4.09, 8.58], [-3.54, 2.05, 8.58], [-7.08, 0.0, 9.73], [-8.28, 2.08, 10.47], [-4.74, 4.05, 10.47], [-8.22, 6.13, 10.47], [-9.42, 4.05, 13.88], [-5.88, 2.08, 13.88], [-5.94, 6.13, 13.88], [-7.08, 0.0, 14.63], [-7.08, 4.09, 15.78], [-3.54, 2.04, 15.78], [-7.08, 0.0, 16.94], [-8.28, 2.08, 17.68], [-4.74, 4.05, 17.68], [-8.22, 6.13, 17.68], [-9.42, 4.05, 21.09], [-5.88, 2.08, 21.09], [-5.94, 6.13, 21.09], [-7.08, 0.0, 21.83], [-7.08, 4.09, 22.99], [-3.54, 2.04, 22.99], [-7.08, 0.0, 24.14], [-8.28, 2.08, 24.88], [-4.74, 4.05, 24.88], [-8.22, 6.13, 24.88], [-9.4, 4.02, 28.21], [-5.98, 2.07, 28.19], [-5.66, 6.1, 28.15], [-7.17, 0.09, 29.21], [-7.05, 4.23, 29.95], [-3.5, 2.04, 29.72], [-7.2, 0.14, 31.57], [-8.08, 2.69, 32.75], [-4.58, 4.03, 31.75], [-8.16, 6.36, 31.98], [-2.34, 4.05, 6.69], [-9.42, -4.06, 6.69], [-9.48, -0.01, 6.69], [-0.0, 12.26, 7.43], [-10.62, -2.04, 8.58], [-7.08, -4.09, 8.58], [-10.62, 6.13, 9.73], [-1.2, 2.08, 10.47], [-8.28, -2.08, 10.47], [-1.14, 6.13, 10.47], [-2.34, 4.05, 13.88], [-9.42, -4.05, 13.88], [-9.48, 0.0, 13.88], [0.0, 0.0, 14.63], [-10.62, -2.04, 15.78], [-7.08, -4.09, 15.78], [0.0, 0.0, 16.94], [-1.2, 2.08, 17.68], [-8.28, -2.08, 17.68], [-1.14, 6.13, 17.68], [-2.34, 4.05, 21.09], [-9.42, -4.05, 21.09], [-9.48, 0.0, 21.09], [0.0, 0.0, 21.83], [-10.62, -2.04, 22.99], [-7.08, -4.09, 22.99], [0.0, 0.0, 24.14], [-1.2, 2.08, 24.88], [-8.28, -2.08, 24.88], [-1.14, 6.13, 24.88], [-2.24, 4.17, 28.18], [-9.51, -4.24, 28.15], [-9.46, 0.03, 28.22], [-10.6, 5.97, 29.2], [-10.47, -2.11, 29.95], [-7.03, 8.18, 29.63], [-0.04, 12.03, 31.56], [-1.24, 1.97, 31.75], [-8.04, -2.26, 31.96], [-0.63, 5.66, 32.71], [-5.88, -2.08, 6.69], [-2.34, 8.2, 6.69], [-2.4, -0.01, 6.69], [-3.54, 6.13, 7.43], [-3.54, 10.22, 8.58], [-10.62, 2.05, 8.58], [-3.54, 6.13, 9.73], [-4.74, 8.21, 10.47], [-1.2, 10.19, 10.47], [-4.68, 0.0, 10.47], [-5.88, -2.08, 13.88], [-2.34, 8.21, 13.88], [-2.4, 0.0, 13.88], [-3.54, 6.13, 14.63], [-3.54, 10.22, 15.78], [-10.62, 2.04, 15.78], [-3.54, 6.13, 16.94], [-4.74, 8.21, 17.68], [-1.2, 10.19, 17.68], [-4.68, 0.0, 17.68], [-5.88, -2.08, 21.09], [-2.34, 8.21, 21.09], [-2.4, 0.0, 21.09], [-3.54, 6.13, 21.83], [-3.54, 10.22, 22.99], [-10.62, 2.04, 22.99], [-3.54, 6.13, 24.14], [-4.74, 8.21, 24.88], [-1.2, 10.19, 24.88], [-4.68, 0.0, 24.88], [-5.94, -1.86, 28.13], [-2.26, 8.21, 28.21], [-2.29, -0.1, 28.17], [-3.34, 6.2, 29.21], [-3.62, -2.11, 29.94], [-10.57, 2.05, 30.26], [-3.28, 6.18, 31.58], [-4.94, 8.1, 31.96], [-1.77, 10.0, 32.71], [-4.69, 0.1, 31.76], [-9.05, -2.33, 45.21], [-0.96, 2.92, 44.24], [-0.45, 5.55, 43.54], [-9.06, -2.33, 42.59], [-0.96, 2.92, 41.68], [-0.46, 5.55, 40.83], [-9.06, -2.33, 39.94], [-0.97, 2.92, 39.06], [-0.46, 5.57, 38.15], [-9.06, -2.33, 37.3], [-0.95, 2.9, 36.49], [-0.48, 5.56, 35.47], [-9.09, -2.43, 34.66], [-1.08, 3.24, 33.99], [-1.47, 0.3, 45.21], [-4.0, -0.58, 44.24], [-3.49, 2.05, 43.54], [-1.47, 0.29, 42.59], [-4.0, -0.58, 41.68], [-3.49, 2.05, 40.83], [-1.47, 0.3, 39.94], [-4.0, -0.58, 39.06], [-3.49, 2.04, 38.17], [-1.44, 0.27, 37.25], [-4.0, -0.58, 36.49], [-3.48, 2.03, 35.54], [-1.3, 0.49, 34.56], [-3.64, -0.66, 33.99], [-7.53, 5.55, 45.21], [-10.06, 4.68, 44.24], [-9.56, -4.96, 43.54], [-7.54, 5.55, 42.59], [-10.07, 4.67, 41.68], [-9.56, -4.96, 40.83], [-7.54, 5.55, 39.94], [-10.07, 4.68, 39.06], [-9.56, -4.98, 38.17], [-7.53, 5.55, 37.3], [-10.03, 4.67, 36.34], [-9.47, -4.99, 35.54], [-7.43, 5.53, 34.66], [-9.94, 4.77, 33.55], [-4.5, 9.06, 45.21], [-7.03, 8.18, 44.24], [-6.52, -1.46, 43.54], [-4.5, 9.05, 42.59], [-7.03, 8.18, 41.68], [-6.53, -1.46, 40.83], [-4.5, 9.06, 39.94], [-7.03, 8.18, 39.06], [-6.53, -1.45, 38.17], [-4.51, 9.06, 37.3], [-7.02, 8.17, 36.44], [-6.57, -1.52, 35.54], [-4.54, 9.13, 34.66], [-7.02, 8.16, 33.83], [-10.57, 2.05, 45.21], [-2.48, 7.3, 44.24], [-1.97, 9.93, 43.54], [-10.57, 2.05, 42.59], [-2.48, 7.3, 41.68], [-1.98, 9.93, 40.83], [-10.57, 2.05, 39.94], [-2.48, 7.3, 39.06], [-1.96, 9.92, 38.15], [-10.57, 2.05, 37.19], [-2.48, 7.33, 36.34], [-1.92, 9.94, 35.47], [-10.56, 2.04, 34.5], [-2.62, 7.37, 33.55], [-6.02, 1.17, 45.21], [-8.55, 0.3, 44.24], [-8.04, 2.92, 43.54], [-6.02, 1.17, 42.59], [-8.55, 0.29, 41.68], [-8.04, 2.92, 40.83], [-6.02, 1.17, 39.94], [-8.55, 0.3, 39.06], [-8.06, 2.91, 38.16], [-6.05, 1.16, 37.25], [-8.56, 0.27, 36.34], [-8.02, 2.88, 35.49], [-5.92, 0.91, 34.55], [-8.54, 0.11, 33.54], [-2.98, 4.68, 45.21], [-5.51, 3.8, 44.24], [-5.01, 6.43, 43.54], [-2.99, 4.67, 42.59], [-5.52, 3.8, 41.68], [-5.01, 6.43, 40.83], [-2.99, 4.68, 39.94], [-5.52, 3.8, 39.06], [-4.99, 6.43, 38.17], [-2.97, 4.7, 37.24], [-5.49, 3.81, 36.49], [-5.02, 6.49, 35.53], [-3.23, 4.7, 34.55], [-5.72, 3.51, 34.0]], "largest_force_eV_per_A": 0.02}, "notes_on_the_results": {"warnings": ["The Fermi level has reached r²SCAN's own conduction band, whose carriers hold it back, so the barriers are less sure. The edges are read just behind the relaxed atoms."]}, "run_times": ["structure search with the learned potential PET-MAD and D3 (218 atoms): 308 s on 16 vCPUs (Intel Xeon).", "r²SCAN+rVV10 potentials and edges of a bulk crystal in our DFT code (10 atoms): 5 s on 16 vCPUs (AMD EPYC).", "HSE06 band edges of a bulk crystal in our DFT code (10 atoms): 15 s on 16 vCPUs (AMD EPYC).", "r²SCAN+rVV10 relaxation of a slab in our DFT code, 5 runs (98 to 218 atoms): 136 to 1,192 s each on 16 vCPUs (AMD EPYC, Intel Xeon).", "r²SCAN+rVV10 single point of a slab in our DFT code, 2 runs (218 atoms): 632 to 1,381 s each on 60 vCPUs (AMD EPYC, Intel Xeon).", "r²SCAN+rVV10 single point of a slab in our DFT code, 3 runs (98 to 120 atoms): 234 to 313 s each on 16 vCPUs (AMD EPYC)."]}